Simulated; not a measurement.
{"formula": "LaSAt", "space_group": "R-3m", "property": "band gap", "method": {"name": "HSE06, without phonons or spin–orbit coupling, but for the values that name the coupling", "program": "dft", "known_error": "We have no test against measurement on compounds of Po or At, and in our tests on 56 of Tl, Pb or Bi, HSE06 without spin–orbit coupling missed the measured gap by 0.5 eV on average, and was usually too wide."}, "notes": ["HSE06's band edges were sought on its k-mesh, at points where the ground state's bands lie at or near their edges, and where its own levels pointed to a narrower gap. So a place that symmetry doesn't fix is usually taken from those bands, and is only rough.", "The change that spin–orbit coupling makes to the gap is from HSE06 made self-consistent with it.", "In our tests on 16 gaps under 4 eV, HSE06 with the coupling was 0.2 eV narrower than measured on average, and it can be 1 eV narrower in an ionic crystal.", "Coordinates of k are in the reciprocal axes of the conventional cell.", "The remaining notes are on the crystal's structure and ground state.", "Nearly all the compounds of At from which the hull is built are copies of like elements' compounds, so a missing competing phase is likelier than usual.", "Spin–orbit coupling, left out unless a result names it, is strong in At. In our r²SCAN tests it raised four astatides' formation energies by 0.2 eV per At atom, lowered KAtF₄'s by as much, and narrowed the astatides' gaps by up to 0.9 eV."], "values": {"band_gap_eV": 3.11, "gap_type": "indirect", "valence_top_at": "Γ", "conduction_bottom_at": "near k = (0.33, 0.33, 0)", "least_direct_gap_eV": 3.61, "least_direct_gap_at": "Γ", "band_gap_with_spin_orbit_eV": 2.6, "least_direct_gap_with_spin_orbit_eV": 3.09}, "structure": {"cell": {"a": 4.731, "c": 33.71}, "sites": [["La", "6c", 0, 0, 0.1127], ["S", "6c", 0, 0, 0.1983], ["At", "6c", 0, 0, 0.3828]], "relaxed_in": "r²SCAN+rVV10", "starting_structure": "a guess, made by putting other elements into another crystal's structure, with its cell estimated from like compounds, by learned potentials and a fit to DFT's volumes"}, "ground_state": {"method": "r²SCAN+rVV10", "program": "dft", "energy_above_hull_meV_per_atom": 0, "band_gap_eV": 2.52, "band_gap_with_spin_orbit_eV": 2.09, "magnetic_order": "none"}, "run_times": {"this_property": ["HSE06 single point with band energies, 2 runs (6 atoms): 15 s (25 k-points, bands at 2 k-points) and 16 s (49 k-points, bands at 5 k-points) on 16 vCPUs.", "HSE06+SOC single point with band energies (6 atoms, 25 k-points, bands at 2 k-points): 2.9 min on 16 vCPUs (Intel Xeon).", "Together these used 54 vCPU-minutes."]}}